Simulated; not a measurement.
{"property": "local vibrational modes of a defect", "host": "hafnon, HfSiO₄", "formula": "HfSiO4", "defect": "F on a site of O paired with a vacancy of Hf", "symbol": "F_O–v_Hf", "charge": "-1", "space_group_of_the_host": "I4_1/amd", "series": ["Local modes of F on a site of O paired with another defect, in hafnon, HfSiO₄", "Local modes of F_O–v_Hf in hafnon, HfSiO₄, by charge", "Local modes of F_O–v_Hf(-1) across hosts"], "method": "Every value is calculated by DFT, and not measured, in the plane-wave PAW program VASP 6.6.1, and is in the meta-GGA r²SCAN unless it's under another method's name. The cell has 96 sites, on the lattice of r²SCAN in our DFT code, with one mean-value k-point, a cutoff of 500 eV and the PAW files F_GW_new, Hf_sv_GW, O_GW_new and Si. Its charge has a uniform background, and its forces no correction for that. Each run began with a rough one in PBEsol, from neutral atoms, whose mismatch in charge can set off a BRMIX warning there. The form and spin that it starts from were the lowest at this charge in HSE06, in a search of many sites, shapes and spins in our DFT code, on an earlier build, in which this charge is stable for some Fermi levels. That leaves out states whose carrier spreads into the host's bands. Such a search misses a lower form in about 4% of cases. r²SCAN relaxed that start, and moved each light atom (F#2 and O#1) by ±0.02 Å along three axes. The other force constants began as the perfect supercell's in r²SCAN, with guessed springs for new bonds. Those that a local mode needs were then calculated, by further moves along it, until at least 95% of it lay along calculated moves. That analysis is by our own code. To compare methods, the screened hybrid HSE06 and the GGAs PBEsol and RPBE were each set to relax the defect in that cell, and to move it there along the highest of those modes, up to three (only the highest of a degenerate set), allowing for a small change in their shape. All keep that one lattice. Each method's own would change its values. There is no dispersion term, spin–orbit coupling, temperature or zero-point expansion of the lattice.", "lab_check": "For modes of heavier atoms, r²SCAN passed a check against 45 measured lines in semiconductors, with none in an oxide. It found no mode for one. Its harmonic values of the rest were 2.0% off on average and 9% at worst, and its changes between defects in one host were 8% off, with the right sign in 269 of the 270 that were over 3%. HSE06 was about 2% off, and PBEsol and RPBE 3 to 4% too low. Over both H and heavier atoms, 45 isotope shifts were 4.6% off. Most of the measured lines were read in abstracts, reviews and tables, and no mode in a gap of the host's bands was among them.", "known_error": "In 95 defects in oxides, nitrides and other crystals with wide gaps, a cell of about twice this size changed local modes by 0.5% on average and 2.6% at most, but for one that relaxed otherwise. A 2×2×2 k-mesh changed those of about 120 defects by 0.2% on average and 3% at most. Harder PAW files at 950 eV changed 115 defects' modes by 0.5% on average and 7% at most. Moving every atom changed three defects' by at most 0.2%. A mode near a band's edge can count as local in one cell and not in another, and one can be missed if it's weakly localised, above all in a gap, or if it lies mostly on a displaced neighbour. Under 1,000 cm⁻¹ HSE06's values, which come from its forces, are now and then rough. ", "definitions": "A local mode here lies outside the perfect crystal's phonon bands (over 1% above their top, or in a gap and 2.5% clear of them), and has at least 30% of its kinetic energy on the light atoms and their neighbours. The defect's other atoms may have modes of their own, which are given apart, and only where they were calculated and lie over 2% above the bands. The point group is that of the atoms within about 3 Å of the defect, to 0.05 Å. Modes that it makes degenerate are given as one, at their mean, since the cell's shape and its k-points can split them, and can lower the point group too. Wavenumbers are harmonic unless they're called anharmonic, and are for each element's commonest isotope. Whether a mode shows in infrared absorption or Raman scattering isn't calculated. A light atom's force constants and own wavenumbers are with every other atom held, along its three principal axes, and aren't lines of a spectrum. Its quartiles are those of the wavenumbers among which its kinetic energy along that axis is shared once all atoms move. Inside the host's bands these are rough, since they rest mostly on the perfect crystal's force constants, and are no sharp lines. A small v is a vacancy.", "structure_in_r²SCAN": {"shape": "One F lies on a 3-fold site of O, with 1 Si at 1.61 Å and 1 Hf at 2.45 Å. An 8-fold site of Hf is empty, 2.15 Å from the F. Of the host's other atoms, these have drawn together: O–O from 2.83 to 1.49 Å.", "point_group": "C1", "atoms_Å": {"O#1": "0.000 0.000 0.000", "F#2": "-0.581 -3.132 -2.444", "O#3": "0.952 -0.656 -0.934", "Si#4": "-0.598 -4.395 -3.450", "Si#5": "-0.515 -1.225 1.083", "Hf#6": "-0.579 2.216 -0.521", "Hf#7": "-0.615 -4.400 -0.347", "Si#8": "2.496 -0.947 -0.292"}, "largest_force_left_eV/Å": 0.004}, "electrons_in_r²SCAN": {"net_spin_μB": 0, "least_gap_within_one_spin_at_the_k_point_eV": 3.69, "energies_of_other_net_spins_above_it_unrelaxed_eV": {"2 μB": 3.3}}, "top_of_the_host's_phonon_bands_in_r²SCAN": "1117 cm⁻¹, from the force constants of a perfect cell of 180 sites. Those lack the long-range field of the longest longitudinal optical waves, which may lie higher, or in a gap. Without that field a gap among the optical bands can also close, and a mode in it then isn't listed.", "local_modes": [{"r²SCAN_wavenumber_cm⁻¹": 833, "degeneracy": 1, "lies": "in the gap between the host's phonon bands, from 681 to 877 cm⁻¹", "motion": "It mainly stretches Si#4–F#2.", "shares_of_its_kinetic_energy": {"F#2": 0.52, "Si#4": 0.35}, "moves_for_a_longest_of_1": {"O#1": "-0.02 -0.04 0.03", "F#2": "0.01 0.83 0.55", "Si#4": "-0.02 -0.58 -0.35"}, "changes_of_bonds_with_those_moves": {"F#2–Si#4": 1.66}, "direction_of_F#2's_move": "56° from the c axis", "isotopes_in_r²SCAN": [{"change": "³⁰Si in place of ²⁸Si at Si#4", "wavenumber_cm⁻¹": 823, "shift_cm⁻¹": -9.9}], "by_method_cm⁻¹": {"r²SCAN": 833, "HSE06": 843, "PBEsol": 810, "RPBE": 814}, "methods'_range_as_%_of_their_mean": 4.0}, {"r²SCAN_wavenumber_cm⁻¹": 770, "degeneracy": 1, "lies": "in the gap between the host's phonon bands, from 681 to 877 cm⁻¹", "motion": "It mainly stretches Si#5–O#1.", "shares_of_its_kinetic_energy": {"O#1": 0.6, "Si#5": 0.26, "O#3": 0.06}, "moves_for_a_longest_of_1": {"O#1": "0.12 0.82 -0.56", "O#3": "0.27 -0.13 0.10", "Si#5": "-0.01 -0.42 0.26", "Si#8": "-0.11 0.01 -0.05"}, "changes_of_bonds_with_those_moves": {"O#1–O#3": 0.1, "O#1–Si#5": 1.45, "O#1–Hf#6": -0.87}, "direction_of_O#1's_move": "56° from the c axis", "isotopes_in_r²SCAN": [{"change": "¹⁸O in place of ¹⁶O at O#1", "wavenumber_cm⁻¹": 744, "shift_cm⁻¹": -26.1}, {"change": "³⁰Si in place of ²⁸Si at Si#5", "wavenumber_cm⁻¹": 763, "shift_cm⁻¹": -6.6}], "by_method_cm⁻¹": {"r²SCAN": 770, "HSE06": 777, "PBEsol": 751, "RPBE": 761}, "methods'_range_as_%_of_their_mean": 3.3}, {"r²SCAN_wavenumber_cm⁻¹": 715, "degeneracy": 1, "lies": "in the gap between the host's phonon bands, from 681 to 877 cm⁻¹, but so near them that the longest longitudinal optical waves, which the cell lacks, may reach it", "shares_of_its_kinetic_energy": {"O#3": 0.38, "Si#8": 0.28, "O#1": 0.19}, "moves_for_a_longest_of_1": {"O#1": "-0.37 0.47 0.39", "O#3": "-0.35 -0.20 -0.92", "Si#5": "-0.02 -0.14 0.07", "Si#8": "0.54 -0.03 0.36"}, "changes_of_bonds_with_those_moves": {"O#1–O#3": 1.12, "O#1–Si#5": 0.13, "O#1–Hf#6": -0.44}, "isotopes_in_r²SCAN": [{"change": "¹⁸O in place of ¹⁶O at O#1", "wavenumber_cm⁻¹": 707, "shift_cm⁻¹": -8.0}], "by_method_cm⁻¹": {"r²SCAN": 715, "HSE06": 732, "PBEsol": 705, "RPBE": 701}, "methods'_range_as_%_of_their_mean": 4.3}], "modes_above_the_bands_on_the_defect's_other_atoms": [{"r²SCAN_wavenumber_cm⁻¹": 1150, "atom_with_the_largest_share": "O (46%), 2.6 Å from the nearest light atom, with Si at 1.56 Å and Hf at 1.98 Å"}], "light_atoms_in_r²SCAN": [{"atom": "F#2", "neighbours_Å": {"Si#4": 1.614, "Hf#7": 2.45}, "angle_between_them_°": 97, "principal_axes": [{"axis": "-0.02 -0.85 -0.53", "force_constant_eV/Å²": 31.4, "own_wavenumber_cm⁻¹": 670, "quartiles_cm⁻¹": [310, 830, 830]}, {"axis": "0.05 -0.53 0.84", "force_constant_eV/Å²": 5.92, "own_wavenumber_cm⁻¹": 291, "quartiles_cm⁻¹": [220, 230, 270]}, {"axis": "1.00 0.01 -0.05", "force_constant_eV/Å²": 3.6, "own_wavenumber_cm⁻¹": 227, "quartiles_cm⁻¹": [160, 180, 220]}]}, {"atom": "O#1", "neighbours_Å": {"O#3": 1.486, "Si#5": 1.714, "Hf#6": 2.349}, "principal_axes": [{"axis": "-0.39 -0.50 0.77", "force_constant_eV/Å²": 28.3, "own_wavenumber_cm⁻¹": 693, "quartiles_cm⁻¹": [440, 770, 770]}, {"axis": "-0.51 0.82 0.27", "force_constant_eV/Å²": 22.0, "own_wavenumber_cm⁻¹": 612, "quartiles_cm⁻¹": [320, 570, 770]}, {"axis": "0.77 0.28 0.57", "force_constant_eV/Å²": 6.17, "own_wavenumber_cm⁻¹": 324, "quartiles_cm⁻¹": [240, 280, 350]}]}], "bonds_by_method_Å": {"F#2–Si#4": {"r²SCAN": 1.614, "HSE06": 1.609, "PBEsol": 1.625, "RPBE": 1.626}, "O#1–O#3": {"r²SCAN": 1.486, "HSE06": 1.448, "PBEsol": 1.475, "RPBE": 1.499}}, "host_crystal": {"primitive_cell_Å": ["3.2906 3.2906 2.9854", "-3.2906 -3.2906 2.9854", "3.2906 -3.2906 -2.9854"], "supercell_matrices": {"96 sites": [[-2, 0, 0], [0, 0, -2], [-2, -2, -2]]}}, "run_times": ["r²SCAN relaxation, force constants and local modes, in VASP, in the small cell (95 atoms): 7,904 s on 16 vCPUs (Intel Xeon).", "HSE06 relaxation and displacements, in VASP, in the small cell (95 atoms): 5,282 s on 32 vCPUs (Intel Xeon).", "PBEsol relaxation and displacements, in VASP, in the small cell (95 atoms): 860 s on 16 vCPUs (Intel Xeon).", "RPBE relaxation and displacements, in VASP, in the small cell (95 atoms): 916 s on 16 vCPUs (AMD EPYC).", "r²SCAN single point at another spin, in VASP, in the small cell (95 atoms): 218 s on 16 vCPUs (AMD EPYC)."]}